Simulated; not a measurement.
{"property": "binding of a point defect to a dislocation", "host": "Zr", "host_structure": "hcp", "dislocation": "prismatic ⟨a⟩ edge dislocation", "burgers_vector": "1/3⟨11-20⟩, 3.18 Å long", "line": "[0001]", "glide_plane": "{1-100}", "defect": "Cr in place of Zr", "series": ["Substitutes for Zr, and its vacancy, at the prismatic ⟨a⟩ edge dislocation in Zr, by defect", "Cr in place of Zr at the dislocations of Zr, by dislocation", "Substitutional Cr at the prismatic ⟨a⟩ edge dislocation in hcp elements, by host"], "definition": "The defect's energy in the perfect crystal less that at its best place found at the core, each over the same cell without it, so that a positive value means attraction. The defect is defined by the atoms added and removed, and may take any shape.", "cell": "A periodic cell of 648 atoms, 10.2 Å long along the line, has two straight dislocations of opposite sign. Each lies 25 Å from the nearest other, and the cell was strained to cancel its mean normal stresses across the line, which leaves shear stresses of up to 0.1 GPa. Like dislocations repeat every 43 Å on a glide plane, which makes a split or spread core narrower than a lone one. One dislocation takes the defect.", "method": "Plane-wave PAW DFT in our DFT code, at 0 K, with no vibrations or spin–orbit coupling. Every run has a cutoff of 330 eV (the middle of its fade, and below the program's default for many elements) and Gaussian smearing of 0.25 eV. PBEsol relaxed the structures, at its own lattice. The values in r²SCAN and RPBE are single points on those, scaled to each one's own volume. Each supercell's energy follows our DFT code's search for lower electronic states, magnetic ones included. The reference is a perfect supercell of 256 atoms with the same length along the line. Forces are under 0.02 eV/Å, with the atoms over 13 Å across the line from the defect held, on a 1×1×2 k-mesh that is shifted by a quarter step. Half-shifted meshes of 1×2×5 and 3×3×6 in the two cells, run from the same moments with no new search, change PBEsol's binding by +0.01 eV, which is added to each method's value. They also decide between places within 0.08 eV.", "search": "At the core the learned potential PET-OMat made 47 relaxations, from unlike sites and from random leaps. DFT relaxed 4 structures: the lowest of those and some sites picked for their strain or bonding. The perfect crystal was searched likewise, with 1 in DFT.", "known_errors": "This kind of calculation narrowly missed its check against measurements. r²SCAN gave 9 of 13 bindings within a factor of 1.5 (median error 18%), while H in Al, N in Fe, O in Ta and Ag in Al were 36 to 70% too weak. Differences between like cases had 13 of 16 signs right, but a median error of 53%, where 50% was allowed. That covers only the hosts Al, Fe, Ni, Cu, Ag, Ta and W. In a test with embedded-atom potentials, this cell bound a vacancy 27% more strongly in Mg and 57% more strongly in Zr than a cell over twice as wide. In 5 DFT repeats, a line at least half as long again changed the binding by 0.015 eV (3%) on average. In 11 random cases, a search twice as wide and from another seed changed none by over 0.03 eV (3%). On nine bindings in Al, Cu, Mo and W, eight of them in smaller cells, r²SCAN in VASP differed by 0.012 eV (2%) on average, and by at most 0.035 eV (9%). On 27 in Al, Nb and Ta it differed by 0.029 eV (4%) on average, and most for Fe, whose moments differed too: by 0.12 eV (14%) in Ta, and by 0.23 eV in Nb, where our DFT code found no binding. In 58 tests of r²SCAN, PBEsol and RPBE on small cells, these settings gave forces within 0.5% of those at 600 eV with the default cores.", "doubts": ["Some of these results are doubtful; see the notes after them."], "binding_energy_eV": {"PBEsol": 0.65, "r²SCAN": 0.2, "RPBE": 0.41}, "agreement": "All find attraction. They span 0.45 eV, or 107% of their mean size.", "by_place": {"about": "PBEsol's binding at each unlike place that it relaxed, on the relaxations' mesh, plus the finer meshes' change of the best place's binding. So the other rows can be 0.1 eV off.", "columns": ["x from the core's middle (Å)", "y", "the clean site's volume (% over the crystal's)", "nearest atoms", "binding (eV)"], "rows": [[0.7, -1.6, -4.2, "7 Zr at 2.53–2.89 Å", 0.65], [0.6, -1.6, -4.2, "8 Zr at 2.52–3.00 Å", 0.64], [19.2, 2.9, 0.0, "12 Zr at 3.05–3.21 Å", 0.03, "between the dislocations"], [1.2, 1.6, 9.0, "11 Zr at 2.82–3.33 Å", -0.43]]}, "structures_in_PBEsol": {"about": "Of the main states. Atoms are given in Å from the guest, with z along the line, and at the core y normal to {1-100}. The crystal's nearest neighbours are 3.17 Å apart. A Löwdin charge depends on its basis, and suits only a comparison of the two places.", "clean_core": {"atoms_unlike_the_crystal's_by_common_neighbour_analysis_in_5.12_ang_of_line": {"other": 16}}, "at_the_core": {"ang_from_the_core's_middle": 1.8, "side": "the extra half-plane's (compressed)", "clean_site's_Voronoi_volume_percent_over_the_crystal's": -4.2, "nearest_atoms": "7 Zr at 2.53–2.89 Å", "ang_off_its_site": 0.36, "host_atoms_that_moved_over_0.3_bonds": 0, "Lowdin_charge_e": 0.26, "moment_added_to_the_cell_muB": 0.0, "atoms": ["Cr 0.00 0.00 0.00", "Zr -2.51 0.18 0.31", "Zr 2.63 0.22 0.17", "Zr 0.42 -1.39 -2.31", "Zr 0.35 -1.25 2.47", "Zr -1.11 1.36 -2.18", "Zr -1.17 -2.61 0.16", "Zr 0.38 2.85 0.23", "Zr 1.84 -2.69 0.18", "Zr -1.19 1.45 2.83", "Zr 1.74 1.42 -2.57", "Zr 1.78 1.45 2.93", "Zr -2.63 -1.40 -2.30", "Zr -2.64 -1.47 2.80", "Zr -2.94 3.19 0.19", "Zr 3.35 -1.52 -2.35", "Zr 3.31 -1.49 2.72"]}, "in_the_perfect_crystal": {"nearest_atoms": "12 Zr at 3.08–3.13 Å", "ang_off_its_site": 0.0, "host_atoms_that_moved_over_0.3_bonds": 0, "Lowdin_charge_e": 0.5, "moment_added_to_the_cell_muB": 3.4, "guest's_Hirshfeld_moment_muB": 3.06, "atoms": ["Cr 0.00 0.00 0.00", "Zr 1.54 -0.89 2.51", "Zr 0.00 1.78 2.51", "Zr 0.00 1.78 -2.51", "Zr 1.54 -0.89 -2.52", "Zr -1.55 -0.89 -2.51", "Zr -1.55 -0.89 2.51", "Zr 1.59 2.69 0.00", "Zr -1.53 -2.72 0.00", "Zr -3.13 0.03 0.00", "Zr 3.13 0.03 0.00", "Zr 1.54 -2.73 0.00", "Zr -1.59 2.69 0.00", "Zr 3.19 1.84 2.57", "Zr 3.19 1.84 -2.58", "Zr 0.00 -3.69 2.57", "Zr -3.20 1.85 2.57", "Zr -3.20 1.84 -2.58", "Zr 0.00 -3.69 -2.58"]}}, "notes_on_the_results": {"doubts": ["The defect's moment at the core is 2.2 μB in r²SCAN, but its structure was relaxed with 0.0."]}, "run_times": ["PBEsol relaxation of the host alone in the dipole's cell, with a search for lower electronic states, in our DFT code (648 atoms): 279 s on one H100.", "a search of a defect's sites and shapes, with the learned potential PET-OMat, 2 runs (256 to 648 atoms): 54 to 85 s each on 16 vCPUs (AMD EPYC, Intel Xeon).", "PBEsol relaxation of the defect in the dipole's cell, with a search for lower electronic states, in our DFT code, 4 runs (648 atoms): 214 to 429 s each on one H100.", "PBEsol single point of the host alone in the dipole's cell, on a finer mesh, in our DFT code (648 atoms): 34 s on one H100.", "PBEsol single point of the defect in the dipole's cell, on a finer mesh, in our DFT code, 2 runs (648 atoms): 47 to 48 s each on one H100.", "r²SCAN single point of the defect in the dipole's cell, with a search for lower electronic states, in our DFT code (648 atoms): 281 s on one H100.", "r²SCAN single point of the host alone in the dipole's cell, with a search for lower electronic states, in our DFT code (648 atoms): 447 s on one H100.", "RPBE single point of the defect in the dipole's cell, with a search for lower electronic states, in our DFT code (648 atoms): 227 s on one H100.", "RPBE single point of the host alone in the dipole's cell, with a search for lower electronic states, in our DFT code (648 atoms): 210 s on one H100.", "PBEsol relaxation of the host alone in the perfect supercell, with a search for lower electronic states, in our DFT code (256 atoms): 39 s on one H100.", "PBEsol relaxation of the defect in the perfect supercell, with a search for lower electronic states, in our DFT code (256 atoms): 51 s on one H100.", "PBEsol single point of the host alone in the perfect supercell, on a finer mesh, in our DFT code (256 atoms): 26 s on one H100.", "PBEsol single point of the defect in the perfect supercell, on a finer mesh, in our DFT code (256 atoms): 73 s on one H100.", "r²SCAN single point of the defect in the perfect supercell, with a search for lower electronic states, in our DFT code (256 atoms): 44 s on one H100.", "r²SCAN single point of the host alone in the perfect supercell, with a search for lower electronic states, in our DFT code (256 atoms): 64 s on one H100.", "RPBE single point of the defect in the perfect supercell, with a search for lower electronic states, in our DFT code (256 atoms): 36 s on one H100.", "RPBE single point of the host alone in the perfect supercell, with a search for lower electronic states, in our DFT code (256 atoms): 40 s on one H100."]}